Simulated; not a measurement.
{"material": "Pm-3n V₃Ge(110) on Fm-3m Mg₂Sn(110)", "family": "metals on semiconductors and insulators", "design": {"substrate": "Mg2Sn", "film": "V3Ge", "fit": 1}, "method": "One abrupt interface between two stoichiometric slabs in vacuum, at 0 K, with the film strained to the substrate. Indices are on the axes of each space group's standard setting. Each crystal was relaxed beforehand in r²SCAN+rVV10 in VASP. The learned potential PET-MAD ranked its faces and endings, and with D3 chose the arrangement, and but for magnetic metals and some other magnets set the film's thinning and inner displacements and each slab's far face, which DFT holds as they are. r²SCAN+rVV10 in our DFT code (PAW, 480 eV, dipole correction) relaxed up to 6 Å on each side of the interface, and the same atoms of each slab alone, for up to three pairs of endings. The values are those of the pair with the highest work of separation less the cost of its two cuts, which is the potential's less what the bare slabs gain in DFT. Band edges are those of the unstrained bulk crystals in HSE06, plus any spin–orbit shift from r²SCAN in VASP, lined up by the atoms' potentials in each slab's middle, and followed to the interface along any field there.", "check_against_measurements": {"summary": "The barriers were compared with published measurements on 249 pairs, whatever face was measured and with a pair's two barriers related by its measured gap, and were 0.45 eV off for electrons and 0.53 for holes (root mean square), with the largest misses on wide gaps. Their differences between two substrates under one metal beat predicting none, though for electrons only narrowly without the gaps of over 5 eV, but those between two metals on one substrate didn't: they were 0.44 eV off against 0.38, though 70% of those measured at 0.2 eV or more had the right sign. The works were compared with those of 62 pairs, mostly from liquid drops on ceramics or glass and then raised by 28% (the median by which the solid metals' calculated surface energies exceed their liquids' measured surface tensions), and were 0.76 J/m² too high on average, most of all on nitrides, SiC and diamond, and their differences were worse than predicting none (1.04 against 0.54 J/m²). The dipole is unchecked. Where two metals' barriers were calculated to differ by 0.65 eV or more, the measured difference was typically a third of that, so a ranking of metals is the calculation's, and may not hold in real contacts. The 25 electron barriers that were calculated at 0.6 eV or less, with 1.5 eV or more for holes, were 0.5 eV too low on average. About a fifth of the library was added after this comparison: most of its magnets, ordered alloys and semimetals, every crystal of over 24 atoms, and those with Pr, Nd or a noble gas. Eleven electron barriers with those metals, seven of them Cr's, were then 0.77 eV off, or 0.43 without Cr on BN, which was 2.2 eV too low. Three more were stopped unfinished.", "properties": {"electron barrier": {"bar": "missed, with an error in a change of substrate of 0.63 eV, against a bar of 0.40 and 1.31 for predicting no change", "least_change_taken_as_resolved": "0.65 eV"}, "hole barrier": {"bar": "missed, with an error in a change of substrate of 0.80 eV, against a bar of 0.40 and 1.71 for predicting no change", "least_change_taken_as_resolved": "0.8 eV"}}, "failed": {"a barrier's change between two metals on one substrate": "an error of 0.44 eV, against a bar of 0.40 and 0.38 for predicting no change", "work of separation": "an error in a change of 1.04 J/m², against a bar of 0.45 and 0.54 for predicting no change"}}, "known_limit": "Against measurements of liquid metals on crystals with a gap, this method's works of separation did worse than predicting no change. They are those of ideal, clean faces, and can be many times the measured ones, above all on diamond, SiC and nitrides. Our DFT code often warns that a k-mesh, which is shifted off Γ, lacks the crystal's symmetry. For 107 bulk crystals with that warning, the HSE06 gaps were within 0.1 eV of VASP's. Its effect on the slabs is untested.", "warnings": ["Nothing tests whether the two crystals would react, or whether this interface could be grown. Other faces, endings or oxygen contents can give very different values."], "caution": "Some of these results are doubtful; see the notes after them.", "substrate": {"formula": "Mg2Sn", "space_group": "Fm-3m", "lattice_lengths_A": [6.737, 6.737, 6.737], "face": "(110)", "cells_in_the_ending": 1, "outer_planes_before_relaxing": "Mg₂Sn, Mg₂Sn at 2.4 Å", "hse06_gap_eV": 0.04, "r2scan_rvv10_gap_without_spin_orbit_coupling_eV": 0.2, "spin_orbit_coupling_included": true, "bare_ionisation_energy_eV": 3.9, "bare_electron_affinity_eV": 3.86}, "film": {"formula": "V3Ge", "space_group": "Pm-3n", "lattice_lengths_A": [4.73, 4.73, 4.73], "face": "(110)", "cells_in_the_ending": 1, "outer_planes_before_relaxing": "V₂, V₂ at 0.8 Å, V₂ at 1.7 Å, Ge₂ at 2.5 Å", "note": "The lattice lengths are the unstrained crystal's, and the bare levels the strained film's.", "bare_work_function_eV": 3.82}, "fit": "1 cell of V₃Ge(110) on 1 of Mg₂Sn(110), with [001] along [1-10], in 32.1 Å² and 62 atoms; the film is strained by +0.7% and +0.7% in the plane and −0.5% along its normal", "values": {"electron_barrier_eV": 0.05, "hole_barrier_eV": -0.01, "work_of_separation_J_per_m2": 2.69, "shortest_distance_across_A": 2.71, "interface_dipole_eV": -0.1}, "standard_errors": {"electron_barrier_eV": 0.2, "hole_barrier_eV": 0.2, "interface_dipole_eV": 0.2}, "definitions": {"electron_barrier_eV": "The substrate's conduction edge less the Fermi level.", "hole_barrier_eV": "The Fermi level less the substrate's valence edge.", "work_of_separation_J_per_m2": "The energy to part the interface into two relaxed slabs, with the film still strained.", "shortest_distance_across_A": "The shortest distance between an atom of the substrate and one of the film.", "interface_dipole_eV": "How far joining raises the film's levels against the substrate's, from where a common vacuum level puts them.", "standard_errors": "Rough allowances for tied endings, a field in a slab, charge in r²SCAN's bands or a semimetal's gap on the k-mesh. They aren't statistical, and leave out the method's own error."}, "search": ["the learned potential PET-MAD, with D3's dispersion, relaxed 30 placings of 3 pairs of endings, and has a work of separation of 2.87 J/m² for this one", "Mg₂Sn ends, before relaxing and in one cell of its face, in Mg₂Sn, Mg₂Sn at 2.4 Å", "V₃Ge ends, before relaxing and in one cell of its face, in V₂, V₂ at 0.8 Å, V₂ at 1.7 Å, Ge₂ at 2.5 Å"], "other_endings": ["in the same DFT with V₃Ge ending in Ge, V₂ at 0.8 Å, V₂ at 1.7 Å, V₂ at 2.5 Å, which ranks 0.36 J/m² behind: electron barrier −0.09 eV, hole barrier 0.14 eV, dipole +0.95 eV and work of separation 2.32 J/m² (its joined cell's furthest atom, of Sn, moved 1.14 Å; less sure, for charge in r²SCAN's own bands and a negative barrier)", "in the same DFT with V₃Ge ending in Ge₂, V₂ at 0.8 Å, V₂ at 1.7 Å, V₂ at 2.5 Å, which ranks 1.15 J/m² behind: electron barrier 0.15 eV, hole barrier −0.11 eV, dipole +0.95 eV and work of separation 1.56 J/m² (its joined cell's furthest atom, of Mg, moved 0.35 Å; less sure, for charge in r²SCAN's own bands and a negative barrier)"], "bonding": "shortest distance across 2.71 Å (V–Mg, the film's atom first); contacts within 1.17 times their covalent radii and 0.7 Å of both atoms' shortest: V–Mg 28.0 per nm² at 2.71–3.38 Å, V–Sn 18.7 per nm² at 2.78–3.23 Å", "structure": {"cell_A": [[4.764, 0.0, 0.0], [0.0, 6.737, 0.0], [0.0, 0.0, 50.4]], "symbols": "Mg Mg Sn Mg Mg Sn Mg Mg Sn Mg Mg Sn Mg Mg Sn Mg Mg Sn Mg Mg Sn Mg Mg Sn Mg Mg Sn Mg Mg Sn Ge Ge V V V V V V Ge Ge V V V V V V Ge Ge V V V V V V Ge Ge V V V V V V", "substrate_atoms": 30, "positions_from_the_learned_potential_A": [[0.0, 4.91, 7.79], [0.0, 1.83, 7.79], [2.38, 3.37, 7.51], [2.38, 1.73, 9.98], [2.38, 5.0, 9.97], [4.76, 0.0, 10.0], [0.0, 5.05, 12.4], [0.0, 1.68, 12.4], [2.38, 3.37, 12.4], [2.38, 1.68, 14.78], [2.38, 5.05, 14.78], [0.0, 0.0, 14.78], [0.0, 5.05, 17.16], [0.0, 1.68, 17.16], [2.38, 3.37, 17.16], [2.38, 1.68, 19.54], [2.38, 5.05, 19.54], [0.0, 0.0, 19.54], [0.0, 5.05, 21.93], [0.0, 1.68, 21.93], [2.38, 3.37, 21.93], [2.38, 1.68, 24.31], [2.38, 5.05, 24.31], [0.0, 0.0, 24.31], [4.74, 5.0, 26.61], [0.02, 1.58, 26.9], [2.38, 3.31, 26.59], [2.49, 2.39, 29.29], [2.32, 5.12, 28.72], [4.7, 6.48, 29.36], [2.34, 2.94, 42.89], [4.72, 6.22, 42.89], [4.72, 3.66, 42.22], [2.34, 5.51, 42.22], [3.53, 1.21, 41.35], [1.15, 1.21, 41.35], [4.72, 5.34, 40.52], [2.34, 3.82, 40.52], [2.34, 6.27, 39.7], [4.72, 2.88, 39.71], [4.72, 0.38, 38.91], [2.34, 2.04, 38.91], [3.53, 4.58, 38.06], [1.15, 4.58, 38.06], [4.72, 2.05, 37.23], [2.34, 0.37, 37.23], [2.34, 2.89, 36.41], [4.72, 6.26, 36.4], [4.72, 3.74, 35.61], [2.34, 5.41, 35.61], [3.53, 1.21, 34.77], [1.15, 1.2, 34.77], [4.72, 5.43, 33.9], [2.34, 3.71, 33.9], [2.34, 6.24, 33.19], [4.72, 2.91, 33.17], [4.72, 0.42, 32.18], [2.35, 1.99, 32.18], [3.49, 4.54, 31.46], [1.17, 4.57, 31.46], [0.1, 2.14, 30.77], [2.33, 0.15, 30.78]], "relaxed_positions_A": [[0.0, 4.91, 7.79], [0.0, 1.83, 7.79], [2.38, 3.37, 7.51], [2.38, 1.73, 9.98], [2.38, 5.0, 9.97], [4.76, 0.0, 10.0], [0.0, 5.05, 12.4], [0.0, 1.68, 12.4], [2.38, 3.37, 12.4], [2.38, 1.68, 14.78], [2.38, 5.05, 14.78], [0.0, 0.0, 14.78], [0.0, 5.05, 17.16], [0.0, 1.68, 17.16], [2.38, 3.37, 17.16], [2.38, 1.68, 19.54], [2.38, 5.05, 19.54], [0.0, 0.0, 19.54], [0.0, 5.05, 21.93], [0.0, 1.68, 21.93], [2.38, 3.37, 21.93], [2.38, 1.68, 24.31], [2.38, 5.05, 24.31], [0.0, 0.0, 24.31], [4.76, 5.01, 26.66], [0.01, 1.6, 26.89], [2.39, 3.3, 26.63], [2.42, 2.37, 29.34], [2.36, 5.13, 28.76], [4.75, 6.54, 29.4], [2.31, 2.94, 43.0], [4.69, 6.23, 43.01], [4.7, 3.66, 42.34], [2.31, 5.51, 42.33], [3.5, 1.22, 41.47], [1.12, 1.22, 41.47], [4.7, 5.34, 40.64], [2.31, 3.83, 40.63], [2.31, 6.28, 39.82], [4.69, 2.89, 39.82], [4.69, 0.38, 39.02], [2.31, 2.05, 39.03], [3.5, 4.58, 38.17], [1.13, 4.58, 38.17], [4.7, 2.06, 37.34], [2.31, 0.37, 37.34], [2.31, 2.9, 36.52], [4.7, 6.27, 36.52], [4.69, 3.75, 35.71], [2.31, 5.42, 35.71], [3.51, 1.22, 34.9], [1.13, 1.21, 34.89], [4.71, 5.43, 34.01], [2.32, 3.74, 34.02], [2.32, 6.25, 33.28], [4.7, 2.91, 33.29], [4.71, 0.4, 32.26], [2.33, 2.01, 32.22], [3.48, 4.53, 31.58], [1.12, 4.56, 31.57], [0.04, 2.13, 30.91], [2.38, 0.13, 30.86]], "largest_force_eV_per_A": 0.016}, "notes_on_the_results": {"warnings": ["r²SCAN all but closes Mg₂Sn's gap, so its edges are less sure.", "The Fermi level has reached r²SCAN's own valence band, whose carriers hold it back, so the barriers are less sure. The edges are read just behind the relaxed atoms.", "A negative barrier's size isn't reliable, since the edges were corrected after the charge had settled, and the k-mesh misses the band's extremum. It means that there is little or no barrier, and that the other is about the gap."]}, "run_times": ["structure search with the learned potential PET-MAD and D3 (62 atoms): 163 s on 16 vCPUs (AMD EPYC).", "r²SCAN+rVV10 potentials and edges of a bulk crystal in our DFT code (3 atoms): 4 s on 16 vCPUs (AMD EPYC).", "HSE06 band edges of a bulk crystal in our DFT code (3 atoms): 6 s on 16 vCPUs (AMD EPYC).", "r²SCAN+rVV10 relaxation of a slab in our DFT code, 7 runs (30 to 62 atoms): 43 to 493 s each on 16 vCPUs (AMD EPYC, Intel Xeon).", "r²SCAN+rVV10 single point of a slab in our DFT code, 7 runs (30 to 62 atoms): 51 to 205 s each on 16 vCPUs (AMD EPYC, Intel Xeon)."]}